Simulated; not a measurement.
{"subject": "Diffusion of the N vacancy along the (11-22) twin boundary of TaN (WC type)", "series": ["Vacancies, alone or with a guest, diffusing along the (11-22) twin boundary of TaN (WC type), in which the moving element changes", "Diffusion of the N vacancy along grain boundaries of TaN (WC type), in which the boundary changes"], "method": "Plane-wave PAW r²SCAN, at a cutoff of 510 eV, with no spin–orbit coupling, zero-point energy, tunnelling or entropy. The periodic cell has 208 sites and one defect, 9.7 Å from its images. Its size is fixed, as are the atoms at its second boundary, 14.3 Å away. The perfect crystal's cell has 128 sites, and meshes that are about as dense. A learned potential proposed the defect's forms and the hops between them, some of several atoms at once, within about 4.5 Å of the boundary. An optimiser of ours then relaxed on r²SCAN's forces the forms that might be lowest, and the forms and saddles of the lowest routes, aiming at 0.03 eV/Å, on 4 k-points and with a Gaussian smearing of 0.25 eV. Those runs had no spin. Hops in which atoms pass from site to site in a ring round the cell were left out. Each relaxed hop was traced from end to end, in steps that move no atom by more than about 1 Å, so a short one may have no points but its ends and its top. No frequencies were calculated. Each energy is a single point on 24 k-points, with a search for lower electronic states, extrapolated from a smearing of 0.15 eV. There the program solves a few k-points and interpolates to the rest, and the search's trials take a coarser mesh. The other methods are such single points on r²SCAN's deciding structures, on 24 k-points, scaled to their own volume of TaN: PBEsol (480 eV, lengths × 0.9954) and RPBE (480 eV, lengths × 1.0098). Lengths, charges and moments are r²SCAN's. A route is a chain of hops that carries the defect on without end, at least partly along the named direction, and its migration barrier is its highest point over that defect's lowest form. Of the host's atoms only N was sent from site to site, so forms and routes with antisites weren't sought, though any that turned up count. They could raise or lower the barrier. The clean boundary has the crystal's composition, and a strongly bound defect may mean that a real one doesn't. Each migration barrier counts from the lowest state in its own cell, so where the boundary binds the mover it can have a higher one than the crystal and still carry more.", "known_errors": "In random cases without a gap, a second search, twice as hard and on another potential, changed the easiest direction's value by 0.03 eV on average (2% of the mean value), and by over 0.1 eV in 4 of 32, and the other direction's by 0.02 eV on average (1% of the mean value), and by over 0.1 eV in 3 of 32. In tests, mostly of metals' grain boundaries, a new search in a cell of about twice the area changed the easiest direction's value by 0.15 eV on average (8% of the mean value), and by over 0.1 eV in 7 of 12, and the other direction's by 0.13 eV on average (6% of the mean value), and by over 0.1 eV in 3 of 11. One ordered boundary or interface at 0 K isn't a real one, which is more disordered and has many routes.", "lab_check": "Too few measurements could be compared to pass or fail our migration barriers in conducting compounds. The mean error of r²SCAN was 1.56 eV for 3 loosely measured activation energies of guests in films of TiN (205% of their size, with all of ours too high). Such measurements disagree widely, and a film may have open gaps between its grains.", "clean_boundary": {"method": "r²SCAN", "crystal": "WC type", "disorientation_deg": 103.69, "energy_J_m2": 2.874, "excess_volume_A": 0.91, "work_of_separation_J_m2": 3.83, "roomiest_hole_radius_A": 2.39, "roomiest_hole_radius_in_the_bulk_A": 1.84, "repeat_in_coincidence_cells": 1, "found_by": "A search of 1,150 trials on interatomic potentials, ranked by the learned PET-MAD, varied the grains' slide, the boundary's number of atoms and its repeat, at the crystal's composition. r²SCAN relaxed the lowest candidates, and this is the lowest of those that ended soundly, or the simplest that ties with it."}, "in_the_perfect_crystal": [{"defect": "the N vacancy", "searched": {"PET-MAD": {"starts": 5, "forms": 2, "paths": 7}, "r²SCAN": {"forms": 2, "paths": 1}}, "forms": [{"form": "A", "emptiest_N_site_before_it_was_emptied": {"neighbours_A": {"Ta": [2.23, 2.23, 2.23, 2.23, 2.23, 2.23]}, "next_atom_beyond_those_A": 2.88, "Voronoi_volume_A3": 10.8}, "nearest_atom_to_that_site_now_A": 2.24, "over_the_lowest_form_eV": {"r²SCAN": 0.0}}, {"form": "B", "emptiest_N_site_before_it_was_emptied": {"neighbours_A": {"Ta": [2.23, 2.23, 2.23, 2.23, 2.23, 2.23]}, "next_atom_beyond_those_A": 2.88, "Voronoi_volume_A3": 10.8}, "nearest_atom_to_that_site_now_A": 2.21, "host_atoms_well_off_their_sites": 1, "over_the_lowest_form_eV": {"r²SCAN": 6.83}}], "main_hops": [{"hop": 1, "between_forms": ["A", "A"], "atoms_that_move_A": [["N", 2.92]], "N_at_the_top": {"neighbours_A": {"Ta": [2.04, 2.04, 2.23, 2.24, 2.45, 2.45], "N": [2.24]}, "next_atom_beyond_those_A": 3.07, "Voronoi_volume_A3": 11.2, "Bader_charge_e": -1.74}, "top_over_its_two_ends_eV": {"r²SCAN": [4.31, 4.31]}, "top_over_the_lowest_form_eV": {"r²SCAN": 4.31}}], "lowest_route_in_any_direction": {"hops_in_a_repeat": 1, "repeat_A": 2.94, "highest_hop": 1, "migration_barrier_eV": {"r²SCAN": 4.31, "PBEsol": 3.9, "RPBE": 3.77}}}], "at_the_boundary": [{"defect": "the N vacancy", "searched": {"PET-MAD": {"starts": 20, "forms": 11, "paths": 269}, "r²SCAN": {"forms": 8, "paths": 4, "further_tops_looked_at": 9}}, "forms": [{"form": "A", "emptiest_N_site_before_it_was_emptied": {"height_A": 2.12, "neighbours_A": {"Ta": [2.12, 2.14, 2.17, 2.17, 2.29]}, "next_atom_beyond_those_A": 2.77, "Voronoi_volume_A3": 13.0}, "nearest_atom_to_that_site_now_A": 2.08, "over_the_lowest_form_eV": {"r²SCAN": 0.0}}, {"form": "B", "emptiest_N_site_before_it_was_emptied": {"height_A": 1.04, "neighbours_A": {"Ta": [2.05, 2.15, 2.16, 2.16, 2.37]}, "next_atom_beyond_those_A": 2.73, "Voronoi_volume_A3": 12.5}, "nearest_atom_to_that_site_now_A": 1.95, "over_the_lowest_form_eV": {"r²SCAN": 0.18}}, {"form": "C", "emptiest_N_site_before_it_was_emptied": {"height_A": 2.12, "neighbours_A": {"Ta": [2.12, 2.14, 2.17, 2.17, 2.29]}, "next_atom_beyond_those_A": 2.77, "Voronoi_volume_A3": 13.0}, "nearest_atom_to_that_site_now_A": 2.05, "host_atoms_well_off_their_sites": 1, "over_the_lowest_form_eV": {"r²SCAN": 0.86}}, {"form": "D", "emptiest_N_site_before_it_was_emptied": {"height_A": 3.0, "neighbours_A": {"Ta": [2.22, 2.22, 2.24, 2.25, 2.26, 2.27]}, "next_atom_beyond_those_A": 2.73, "Voronoi_volume_A3": 10.9}, "nearest_atom_to_that_site_now_A": 2.21, "over_the_lowest_form_eV": {"r²SCAN": 0.99}}, {"form": "E", "emptiest_N_site_before_it_was_emptied": {"height_A": 1.04, "neighbours_A": {"Ta": [2.05, 2.15, 2.16, 2.16, 2.37]}, "next_atom_beyond_those_A": 2.73, "Voronoi_volume_A3": 12.5}, "nearest_atom_to_that_site_now_A": 1.9, "host_atoms_well_off_their_sites": 1, "over_the_lowest_form_eV": {"r²SCAN": 1.0}}, {"form": "F", "emptiest_N_site_before_it_was_emptied": {"height_A": 4.05, "neighbours_A": {"Ta": [2.21, 2.22, 2.22, 2.23, 2.24, 2.24]}, "next_atom_beyond_those_A": 2.77, "Voronoi_volume_A3": 10.8}, "nearest_atom_to_that_site_now_A": 2.2, "over_the_lowest_form_eV": {"r²SCAN": 1.13}}, {"form": "G", "emptiest_N_site_before_it_was_emptied": {"height_A": 1.04, "neighbours_A": {"Ta": [2.05, 2.15, 2.16, 2.16, 2.37]}, "next_atom_beyond_those_A": 2.73, "Voronoi_volume_A3": 12.5}, "nearest_atom_to_that_site_now_A": 1.89, "host_atoms_well_off_their_sites": 1, "over_the_lowest_form_eV": {"r²SCAN": 1.14}}, {"form": "H", "emptiest_N_site_before_it_was_emptied": {"height_A": 3.0, "neighbours_A": {"Ta": [2.22, 2.22, 2.24, 2.25, 2.26, 2.27]}, "next_atom_beyond_those_A": 2.73, "Voronoi_volume_A3": 10.9}, "nearest_atom_to_that_site_now_A": 2.14, "host_atoms_well_off_their_sites": 1, "over_the_lowest_form_eV": {"r²SCAN": 1.64}}], "main_hops": [{"hop": 1, "between_forms": ["A", "E"], "atoms_that_move_A": [["N", 2.45]], "N_at_the_top": {"height_A": 0.74, "neighbours_A": {"Ta": [2.01, 2.14, 2.34, 2.56]}, "next_atom_beyond_those_A": 2.71, "Voronoi_volume_A3": 15.3, "Bader_charge_e": -1.59}, "top_over_its_two_ends_eV": {"r²SCAN": [2.22, 1.23]}, "top_over_the_lowest_form_eV": {"r²SCAN": 2.22}}, {"hop": 2, "between_forms": ["A", "B"], "atoms_that_move_A": [["N", 2.96]], "N_at_the_top": {"height_A": 1.29, "neighbours_A": {"Ta": [1.98, 2.01, 2.18]}, "next_atom_beyond_those_A": 2.7, "Voronoi_volume_A3": 15.6, "Bader_charge_e": -1.6}, "top_over_its_two_ends_eV": {"r²SCAN": [2.45, 2.27]}, "top_over_the_lowest_form_eV": {"r²SCAN": 2.45}}, {"hop": 3, "between_forms": ["B", "B"], "atoms_that_move_A": [["N", 2.94]], "N_at_the_top": {"height_A": 0.33, "neighbours_A": {"Ta": [2.0, 2.11, 2.22]}, "next_atom_beyond_those_A": 2.53, "Voronoi_volume_A3": 13.5, "Bader_charge_e": -1.64, "moment_muB": 0.01}, "top_over_its_two_ends_eV": {"r²SCAN": [2.29, 2.29]}, "top_over_the_lowest_form_eV": {"r²SCAN": 2.47}}, {"hop": 4, "between_forms": ["E", "B"], "atoms_that_move_A": [["N", 2.07]], "N_at_the_top": {"height_A": 1.04, "neighbours_A": {"Ta": [2.04, 2.24, 2.34]}, "next_atom_beyond_those_A": 2.82, "Voronoi_volume_A3": 15.9, "Bader_charge_e": -1.57}, "top_over_its_two_ends_eV": {"r²SCAN": [1.57, 2.39]}, "top_over_the_lowest_form_eV": {"r²SCAN": 2.57}}], "lowest_route_along_[1-100]": {"hops_in_a_repeat": 3, "repeat_A": {"[1-100]": 5.09, "[11-2-3]": 0.0}, "highest_hop": 4, "migration_barrier_eV": {"r²SCAN": 2.57, "PBEsol": 2.39, "RPBE": 2.31}}, "lowest_route_along_[11-2-3]": {"hops_in_a_repeat": 2, "repeat_A": {"[1-100]": 0.0, "[11-2-3]": 4.12}, "highest_hop": 3, "migration_barrier_eV": {"r²SCAN": 2.47, "PBEsol": 2.25, "RPBE": 2.23}}}], "result": {"in the perfect crystal": {"migration_barrier_eV": {"r²SCAN": 4.31, "PBEsol": 3.9, "RPBE": 3.77}}, "along [1-100]": {"migration_barrier_eV": {"r²SCAN": 2.57, "PBEsol": 2.39, "RPBE": 2.31}}, "along [11-2-3]": {"migration_barrier_eV": {"r²SCAN": 2.47, "PBEsol": 2.25, "RPBE": 2.23}}, "segregation_energy_eV_negative_if_bound": {"r²SCAN": -1.61, "PBEsol": -1.46, "RPBE": -1.39}, "easiest_top_over_the_lowest_state_in_the_perfect_crystal_eV": {"r²SCAN": 0.86, "PBEsol": 0.8, "RPBE": 0.85}, "easiest_direction_less_the_perfect_crystal_eV": {"r²SCAN": -1.84, "PBEsol": -1.64, "RPBE": -1.53}, "agreement": "The methods agree on the sign. In r²SCAN, PBEsol and RPBE the migration barrier is lower along the boundary. They span 0.31 eV, or 17% of the largest.", "with_the_segregation_energy_counted": {"about": "That difference plus the segregation energy is the change in the activation energy of the flux that this defect carries, while it's dilute and in equilibrium with the perfect crystal. A strongly bound one soon fills its sites, and then gains less. Another defect may carry more.", "easiest_direction_less_the_perfect_crystal_eV": {"r²SCAN": -3.45, "PBEsol": -3.1, "RPBE": -2.92}, "agreement": "The methods agree on the sign. In r²SCAN, PBEsol and RPBE that flux has a lower activation energy along the boundary. They span 0.53 eV, or 15% of the largest."}, "log10_rates": {"about": "The common logarithm of (kT/h) exp(−E/kT), per second, with that migration barrier as E. The prefactor is assumed, and entropies and correlation are left out, so it may be off by a few powers of ten. It's for a defect that is already there.", "at_100_C": {"easiest direction": {"r²SCAN": -20.5, "PBEsol": -17.5, "RPBE": -17.2, "spread": 3.3}, "perfect crystal": {"r²SCAN": -45.3, "PBEsol": -39.8, "RPBE": -38.0, "spread": 7.3}}, "at_400_C": {"easiest direction": {"r²SCAN": -5.3, "PBEsol": -3.7, "RPBE": -3.5, "spread": 1.8}, "perfect crystal": {"r²SCAN": -19.1, "PBEsol": -16.1, "RPBE": -15.1, "spread": 4.0}}}}, "structures": {"of": "the N vacancy, at the boundary, relaxed in r²SCAN", "cell_A": [[5.0862, 8.2328, 0.0], [-5.0862, 8.2328, 0.0], [0.0, 0.0, 28.5734]], "boundary_at_z_A": 14.29, "symbols": "Ta Ta Ta Ta Ta Ta Ta Ta Ta Ta Ta Ta Ta Ta Ta Ta N N N N N N N N Ta Ta Ta Ta Ta Ta Ta Ta Ta Ta Ta Ta Ta Ta Ta Ta Ta Ta Ta Ta Ta Ta Ta Ta Ta Ta Ta Ta Ta Ta Ta Ta Ta Ta Ta Ta Ta Ta Ta Ta Ta Ta Ta Ta Ta Ta Ta Ta Ta Ta Ta Ta Ta Ta Ta Ta Ta Ta Ta Ta Ta Ta Ta Ta Ta Ta Ta Ta Ta Ta Ta Ta Ta Ta Ta Ta Ta Ta Ta Ta Ta Ta Ta Ta Ta Ta Ta Ta N N N N N N N N N N N N N N N N N N N N N N N N N N N N N N N N N N N N N N N N N N N N N N N N N N N N N N N N N N N N N N N N N N N N N N N N N N N N N N N N N N N N N N N N N N N N N N N", "lowest_form_A": [[1.9, 0.88, 0.98], [4.6, 1.99, 1.97], [0.49, 4.05, 26.61], [3.19, 2.94, 27.6], [1.9, 5.0, 0.98], [4.6, 6.11, 1.97], [0.49, 8.16, 26.61], [3.19, 7.05, 27.6], [1.9, 9.11, 0.98], [4.6, 10.22, 1.97], [0.49, 12.28, 26.61], [3.19, 11.17, 27.6], [1.9, 13.23, 0.98], [4.6, 14.34, 1.97], [0.49, 16.4, 26.61], [3.19, 15.29, 27.6], [2.83, 2.82, 1.04], [2.25, 0.76, 27.53], [2.83, 6.94, 1.04], [2.25, 4.88, 27.53], [2.83, 11.05, 1.04], [2.25, 8.99, 27.53], [2.83, 15.17, 1.04], [2.25, 13.11, 27.53], [2.03, 2.99, 3.03], [4.59, 4.07, 4.05], [2.04, 0.99, 5.09], [4.58, 2.04, 6.11], [2.04, 3.09, 7.14], [4.58, 0.03, 8.17], [2.03, 1.08, 9.21], [4.59, 2.12, 10.24], [2.03, 3.2, 11.26], [4.58, 0.08, 12.31], [1.92, 1.17, 13.29], [3.19, 3.23, 15.26], [0.5, 2.12, 16.24], [3.06, 1.12, 17.31], [0.5, 0.05, 18.33], [3.05, 3.12, 19.37], [0.51, 2.07, 20.4], [3.05, 1.03, 21.43], [0.51, 4.1, 22.46], [3.05, 3.05, 23.48], [0.5, 2.01, 24.52], [3.06, 0.93, 25.55], [2.03, 7.11, 3.03], [4.58, 8.18, 4.05], [2.04, 5.11, 5.09], [4.58, 6.16, 6.12], [2.04, 7.21, 7.14], [4.58, 4.14, 8.17], [2.03, 5.19, 9.2], [4.58, 6.22, 10.22], [2.02, 7.3, 11.26], [4.59, 4.18, 12.31], [1.9, 5.26, 13.31], [3.17, 7.35, 15.27], [0.49, 6.23, 16.25], [3.06, 5.24, 17.31], [0.5, 4.16, 18.34], [3.04, 7.24, 19.37], [0.51, 6.19, 20.4], [3.05, 5.14, 21.43], [0.51, 8.21, 22.46], [3.05, 7.16, 23.48], [0.5, 6.12, 24.52], [3.06, 5.05, 25.55], [2.03, 11.22, 3.03], [4.58, 12.3, 4.05], [2.04, 9.22, 5.09], [4.58, 10.28, 6.12], [2.04, 11.32, 7.15], [4.58, 8.26, 8.18], [2.05, 9.31, 9.21], [4.6, 10.35, 10.27], [2.05, 11.42, 11.26], [4.59, 8.22, 12.34], [1.89, 9.4, 13.31], [3.19, 11.47, 15.26], [0.49, 10.36, 16.25], [3.06, 9.36, 17.31], [0.5, 8.28, 18.34], [3.04, 11.36, 19.37], [0.51, 10.31, 20.4], [3.05, 9.26, 21.43], [0.51, 12.33, 22.46], [3.05, 11.28, 23.48], [0.5, 10.24, 24.52], [3.06, 9.16, 25.55], [2.03, 15.34, 3.03], [4.58, 16.42, 4.05], [2.04, 13.34, 5.09], [4.58, 14.39, 6.12], [2.04, 15.44, 7.14], [4.58, 12.37, 8.18], [2.04, 13.42, 9.2], [4.58, 14.47, 10.22], [2.02, 15.54, 11.25], [4.56, 12.51, 12.33], [1.9, 13.55, 13.32], [3.19, 15.59, 15.26], [0.49, 14.48, 16.24], [3.06, 13.47, 17.31], [0.5, 12.4, 18.34], [3.04, 15.47, 19.37], [0.51, 14.42, 20.4], [3.05, 13.38, 21.43], [0.51, 16.45, 22.46], [3.05, 15.4, 23.48], [0.5, 14.36, 24.52], [3.06, 13.28, 25.55], [0.36, 3.99, 2.12], [2.88, 0.92, 3.0], [0.33, 2.0, 4.05], [2.88, 3.05, 5.09], [0.34, 4.1, 6.12], [2.88, 1.04, 7.15], [0.34, 2.08, 8.18], [2.88, 3.13, 9.2], [0.32, 0.06, 10.25], [2.88, 1.14, 11.28], [2.84, 3.34, 13.23], [2.26, 1.29, 15.32], [4.72, 0.13, 16.4], [2.2, 3.19, 17.29], [4.76, 2.11, 18.34], [2.2, 1.07, 19.37], [4.74, 0.02, 20.4], [2.2, 3.08, 21.43], [4.74, 2.04, 22.46], [2.2, 0.98, 23.48], [4.76, 4.06, 24.52], [2.2, 2.98, 25.57], [4.72, 1.93, 26.45], [0.36, 8.1, 2.12], [2.88, 5.04, 3.0], [0.33, 6.12, 4.05], [2.88, 7.16, 5.09], [0.34, 8.22, 6.12], [2.88, 5.15, 7.14], [0.34, 6.2, 8.17], [2.88, 7.25, 9.2], [0.33, 4.19, 10.23], [2.88, 5.25, 11.28], [0.34, 6.3, 12.16], [2.8, 7.44, 13.26], [2.25, 5.4, 15.33], [4.73, 4.25, 16.4], [2.2, 7.3, 17.29], [4.76, 6.23, 18.33], [2.2, 5.19, 19.37], [4.74, 4.13, 20.4], [2.2, 7.2, 21.43], [4.74, 6.15, 22.46], [2.2, 5.1, 23.48], [4.76, 8.18, 24.52], [2.2, 7.1, 25.57], [4.72, 6.04, 26.45], [0.36, 12.22, 2.12], [2.88, 9.16, 3.0], [0.33, 10.24, 4.05], [2.88, 11.28, 5.09], [0.34, 12.33, 6.12], [2.89, 9.27, 7.15], [0.34, 10.31, 8.18], [2.89, 11.36, 9.21], [0.33, 8.3, 10.23], [2.91, 9.36, 11.32], [0.37, 10.43, 12.17], [2.85, 11.62, 13.25], [2.25, 9.53, 15.33], [4.72, 8.36, 16.4], [2.2, 11.42, 17.29], [4.76, 10.34, 18.34], [2.2, 9.3, 19.37], [4.74, 8.25, 20.4], [2.2, 11.32, 21.43], [4.74, 10.27, 22.46], [2.2, 9.22, 23.48], [4.76, 12.29, 24.52], [2.2, 11.21, 25.57], [4.72, 10.16, 26.45], [0.36, 16.34, 2.12], [2.88, 13.27, 3.0], [0.33, 14.35, 4.05], [2.88, 15.4, 5.09], [0.34, 16.45, 6.12], [2.88, 13.38, 7.14], [0.34, 14.43, 8.17], [2.88, 15.49, 9.2], [0.33, 12.41, 10.23], [2.87, 13.5, 11.26], [0.34, 14.52, 12.16], [2.85, 15.69, 13.23], [2.26, 13.64, 15.33], [4.72, 12.47, 16.4], [2.2, 15.54, 17.29], [4.76, 14.46, 18.33], [2.2, 13.42, 19.37], [4.74, 12.37, 20.4], [2.2, 15.44, 21.43], [4.74, 14.39, 22.46], [2.2, 13.33, 23.48], [4.76, 16.41, 24.52], [2.2, 15.33, 25.57], [4.72, 14.28, 26.45]], "top_of_the_easiest_route_A": [[1.9, 0.88, 0.98], [4.6, 1.99, 1.97], [0.49, 4.05, 26.61], [3.19, 2.94, 27.6], [1.9, 5.0, 0.98], [4.6, 6.11, 1.97], [0.49, 8.16, 26.61], [3.19, 7.05, 27.6], [1.9, 9.11, 0.98], [4.6, 10.22, 1.97], [0.49, 12.28, 26.61], [3.19, 11.17, 27.6], [1.9, 13.23, 0.98], [4.6, 14.34, 1.97], [0.49, 16.4, 26.61], [3.19, 15.29, 27.6], [2.83, 2.82, 1.04], [2.25, 0.76, 27.53], [2.83, 6.94, 1.04], [2.25, 4.88, 27.53], [2.83, 11.05, 1.04], [2.25, 8.99, 27.53], [2.83, 15.17, 1.04], [2.25, 13.11, 27.53], [2.02, 2.99, 3.03], [4.58, 4.06, 4.06], [2.03, 0.98, 5.1], [4.56, 2.03, 6.12], [2.02, 3.08, 7.16], [4.56, 0.01, 8.19], [2.02, 1.06, 9.22], [4.56, 2.11, 10.27], [2.0, 3.13, 11.34], [4.55, 0.08, 12.35], [1.66, 1.09, 13.49], [3.25, 3.4, 15.17], [0.53, 2.18, 16.16], [3.07, 1.15, 17.26], [0.53, 0.09, 18.31], [3.07, 3.14, 19.34], [0.53, 2.1, 20.39], [3.07, 1.05, 21.41], [0.52, 4.11, 22.45], [3.06, 3.06, 23.48], [0.51, 2.01, 24.52], [3.06, 0.94, 25.54], [2.02, 7.1, 3.03], [4.58, 8.18, 4.06], [2.03, 5.1, 5.1], [4.57, 6.15, 6.12], [2.02, 7.19, 7.16], [4.56, 4.12, 8.18], [2.02, 5.16, 9.23], [4.56, 6.2, 10.24], [1.99, 7.28, 11.27], [4.62, 4.2, 12.39], [1.86, 5.27, 13.35], [3.2, 7.39, 15.26], [0.53, 6.27, 16.26], [3.09, 5.28, 17.31], [0.53, 4.18, 18.32], [3.07, 7.27, 19.36], [0.53, 6.21, 20.39], [3.07, 5.16, 21.42], [0.52, 8.23, 22.45], [3.06, 7.17, 23.48], [0.51, 6.13, 24.52], [3.06, 5.05, 25.54], [2.02, 11.22, 3.03], [4.58, 12.29, 4.06], [2.03, 9.22, 5.09], [4.57, 10.27, 6.12], [2.02, 11.31, 7.15], [4.56, 8.23, 8.18], [2.01, 9.29, 9.21], [4.56, 10.32, 10.22], [2.01, 11.41, 11.26], [4.54, 8.26, 12.29], [1.88, 9.41, 13.31], [3.15, 11.49, 15.27], [0.49, 10.37, 16.22], [3.09, 9.39, 17.3], [0.52, 8.31, 18.33], [3.07, 11.38, 19.36], [0.52, 10.33, 20.39], [3.07, 9.28, 21.42], [0.52, 12.34, 22.45], [3.06, 11.29, 23.48], [0.51, 10.25, 24.52], [3.06, 9.17, 25.54], [2.02, 15.34, 3.03], [4.58, 16.41, 4.06], [2.03, 13.33, 5.09], [4.57, 14.38, 6.12], [2.02, 15.43, 7.15], [4.56, 12.36, 8.18], [2.02, 13.41, 9.21], [4.56, 14.45, 10.26], [2.0, 15.53, 11.28], [4.58, 12.39, 12.34], [1.93, 13.53, 13.32], [3.24, 15.57, 15.26], [0.53, 14.52, 16.23], [3.09, 13.49, 17.31], [0.53, 12.43, 18.32], [3.06, 15.5, 19.36], [0.53, 14.45, 20.39], [3.07, 13.39, 21.42], [0.52, 16.46, 22.45], [3.06, 15.41, 23.48], [0.51, 14.36, 24.52], [3.06, 13.29, 25.54], [0.36, 3.98, 2.12], [2.88, 0.92, 3.01], [0.32, 2.0, 4.06], [2.87, 3.04, 5.1], [0.33, 4.09, 6.12], [2.87, 1.02, 7.16], [0.32, 2.07, 8.18], [2.85, 3.12, 9.24], [0.3, 0.04, 10.23], [2.85, 1.13, 11.31], [0.28, 2.12, 12.12], [1.68, 3.14, 13.96], [4.75, 0.14, 16.4], [2.24, 3.22, 17.24], [4.78, 2.14, 18.3], [2.23, 1.1, 19.35], [4.76, 0.04, 20.39], [2.22, 3.1, 21.41], [4.76, 2.05, 22.45], [2.22, 1.0, 23.48], [4.77, 4.07, 24.52], [2.21, 2.99, 25.56], [4.73, 1.93, 26.45], [0.36, 8.1, 2.12], [2.88, 5.04, 3.01], [0.32, 6.11, 4.06], [2.87, 7.15, 5.1], [0.33, 8.2, 6.12], [2.86, 5.13, 7.16], [0.32, 6.18, 8.19], [2.86, 7.23, 9.21], [0.31, 4.14, 10.27], [2.86, 5.22, 11.33], [0.33, 6.3, 12.19], [2.81, 7.46, 13.24], [2.27, 5.48, 15.35], [4.78, 4.31, 16.39], [2.23, 7.34, 17.29], [4.79, 6.26, 18.32], [2.22, 5.21, 19.36], [4.76, 4.16, 20.39], [2.22, 7.22, 21.42], [4.76, 6.17, 22.45], [2.21, 5.11, 23.48], [4.77, 8.18, 24.52], [2.21, 7.1, 25.56], [4.73, 6.05, 26.45], [0.36, 12.22, 2.12], [2.88, 9.15, 3.01], [0.32, 10.23, 4.06], [2.87, 11.27, 5.09], [0.33, 12.32, 6.12], [2.87, 9.25, 7.15], [0.32, 10.3, 8.19], [2.86, 11.35, 9.2], [0.3, 8.28, 10.26], [2.85, 9.35, 11.27], [0.35, 10.44, 12.18], [2.82, 11.56, 13.25], [2.26, 9.52, 15.32], [4.74, 8.41, 16.39], [2.22, 11.45, 17.29], [4.77, 10.37, 18.32], [2.22, 9.32, 19.36], [4.77, 8.27, 20.39], [2.22, 11.34, 21.42], [4.76, 10.28, 22.45], [2.21, 9.23, 23.48], [4.77, 12.3, 24.52], [2.21, 11.22, 25.56], [4.73, 10.16, 26.45], [0.36, 16.33, 2.12], [2.88, 13.27, 3.01], [0.32, 14.35, 4.06], [2.87, 15.39, 5.1], [0.33, 16.44, 6.12], [2.87, 13.37, 7.15], [0.32, 14.41, 8.18], [2.86, 15.47, 9.21], [0.32, 12.39, 10.23], [2.87, 13.47, 11.29], [0.34, 14.51, 12.17], [2.81, 15.69, 13.26], [2.26, 13.62, 15.34], [4.75, 12.48, 16.37], [2.24, 15.57, 17.27], [4.78, 14.48, 18.33], [2.23, 13.44, 19.36], [4.77, 12.38, 20.39], [2.22, 15.45, 21.42], [4.76, 14.4, 22.45], [2.21, 13.34, 23.48], [4.77, 16.42, 24.52], [2.21, 15.34, 25.56], [4.73, 14.28, 26.45]]}, "run_times": ["search for forms and paths on the learned potential PET-MAD (207 atoms): 1,810 s on 16 vCPUs (AMD EPYC).", "r²SCAN relaxations of forms, paths and saddles in the DFT code, 15 runs (207 atoms): 217 to 3,261 s each on 16 vCPUs (AMD EPYC, AMD EPYC 9755, Intel Xeon, Intel Xeon 6975P-C).", "search for forms and paths on the learned potential PET-MAD, 7 runs (127 to 207 atoms): 3 to 3,567 s each on 8 vCPUs (AMD EPYC, Intel Xeon).", "r²SCAN single point, with a search for lower electronic states, in the DFT code, 13 runs (127 to 207 atoms): 55 to 471 s each on one H100.", "PBEsol stresses of the perfect crystal, for its lattice, in the DFT code (2 atoms): 7 s on 16 vCPUs (AMD EPYC).", "PBEsol single point, with a search for lower electronic states, in the DFT code, 3 runs (207 atoms): 35 to 47 s each on one H100.", "RPBE stresses of the perfect crystal, for its lattice, in the DFT code (2 atoms): 10 s on 16 vCPUs (AMD EPYC).", "RPBE single point, with a search for lower electronic states, in the DFT code, 3 runs (207 atoms): 38 to 58 s each on one H100.", "r²SCAN single point, with a search for lower electronic states, in the DFT code, 4 runs (127 to 208 atoms): 468 to 5,314 s each on 16 vCPUs (AMD EPYC, Intel Xeon).", "PBEsol single point, with a search for lower electronic states, in the DFT code, 4 runs (127 to 208 atoms): 308 to 922 s each on 16 vCPUs (AMD EPYC, Intel Xeon).", "RPBE single point, with a search for lower electronic states, in the DFT code, 4 runs (127 to 208 atoms): 261 to 1,080 s each on 16 vCPUs (AMD EPYC, Intel Xeon).", "r²SCAN relaxations of forms, paths and saddles in the DFT code, 3 runs (127 atoms): 1,222 to 2,364 s each on 8 vCPUs (AMD EPYC, AMD EPYC 9755, Intel Xeon)."]}